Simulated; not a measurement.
{"reaction": "MoOCl4 + GeH3 → MoOCl3 + GeH3Cl", "what": "Abstraction in the gas: GeH3 takes Cl from Mo.", "about": "One reaction of two uncharged molecules in the gas. The first is a precursor for atomic layer or chemical vapour deposition, a fragment of one or the product of its earlier exchanges, and the other a co-reactant, etchant, by-product or radical that it may meet. Such reactions run where doses overlap, and are only analogues of those on a surface. The reaction was listed by rule, so the same pair may react faster in another way, and its molecules may never have been made. Each is taken as a monomer, though some, such as BH3 and many of Al's, dimerise. Formulas show which atoms are joined, and no multiple bonds.", "method": {"program": "PySCF 2.15.1, in Gaussian basis sets with density fitting. Elements beyond Kr have scalar-relativistic core potentials, and lighter ones no relativity.", "search": "The learned potential OrbMol-v2 searched each molecule's shapes, conformers and spins. It sought the path from random guesses with the bonds half made, and by drawing the free molecules together, and followed each saddle down on both sides. Isomers of one complex are taken to interconvert freely.", "structures": "The lowest few forms of each molecule and the lowest path's saddles were relaxed in ωB97X-D3(BJ), in def2-TZVP with def2-SVP on C and H. So were that path's intermediates, and the reactants' complex and the deepest one where the potential binds them by over 34 kJ/mol, in one whole spin. That functional also gave the harmonic vibrations (by finite differences), the dipoles, the Mayer bond orders and the Hirshfeld charges, whose free atoms are spherical, spin-restricted Hartree–Fock ones.", "energies": "Single points on those structures in def2-TZVPD, with no counterpoise correction. ωB97M-V is the main method, and each molecule has the spin that is lowest in it. Open shells are unrestricted, and so is a singlet saddle, pair's complex or molecule with a partly filled d shell, where ωB97X-D3(BJ) finds that lower. Those states were tested for stability only in that functional, from which the others start. The d⁰ molecules of Cr, Ru and Os were tested too, unless a doubt says otherwise, but are taken as open shells only where all four functionals prefer that by 8 kJ/mol or more, since exact exchange favours it. Other singlet molecules are restricted and untested. r²SCAN has no exact exchange, and usually puts barriers too low. Spin–orbit coupling is left out, but for the levels of free O, OH and halogen atoms, which are from separate first-order PBE0 runs in our DFT code.", "CCSD(T)": "On restricted Hartree–Fock orbitals with a frozen core, in def2-TZVPP, plus MP2's change on going to def2-QZVPP. It isn't extrapolated to a complete basis. Transition metals' outer s and p shells, and the d shells of Ga to Br and In to I, are correlated in these valence bases with no counterpoise correction, which overbinds their saddles and complexes (by up to 26 kJ/mol, or 39%, in a few tests in MP2).", "thermal_terms": "Ideal gases at 1 bar, of rigid rotors with unscaled harmonic vibrations, each in one conformer. The entropy of modes under about 100 cm⁻¹ is damped by Grimme's formula. All the methods share these terms.", "rates": "Transition-state theory from the free reactants over each saddle, with Eckart's tunnelling. That is in series with their meeting, as hard spheres 5 Å across, and with the products' parting, by detailed balance with such a meeting (or for a single product, with its falling apart at kT/h). They're forward rates, in the limit of high pressure, with any complex in a steady state. An error of 10 kJ/mol changes one eightfold at 300 °C. The shared entropies' error can be tenfold too, and isn't in the spread."}, "known_errors": ["Against measurements on small molecules, ωB97M-V missed three of our five marks. Its reaction enthalpies are off by 7 kJ/mol on average (8%) in 27 cases with no transition metal, which passed, and by 20 (24%) in 14 with one, which missed. Its 16 rates of abstraction are off threefold on average, which passed. Its 12 other rates are off twentyfold, and their changes between like cases by 106%, which missed. The worst are its only two of transition metals: Ti(NMe2)4 with NH3 is ten million times too slow, for no known reason, and Fe(CO)4 with H2, which changes spin, 20,000 times too fast. Its 20 activation energies are off by 7 kJ/mol (42%), which missed. In that order CCSD(T), which lacks that Ti case, is off by 6%, 16%, elevenfold, eightfold and 21%. Four more cases have no calculated rate. Nearly all the rates are of silanes and germanes, and none is of Mo, W, Ru, Rh or Ir, nor of an exchange between centres, a silylation, an addition to an oxo or a transfer of O.", "In 47 random cases with a rate, most of them small, a separate search from other random starts gave one over ten times higher in 1 (2%), by 300,000 times, and over ten times lower in 2.", "DFT refines only the potential's lowest saddle for a stage, unless that fails. "], "molecules": {"MoOCl4": {"spin": "singlet", "reacting_bonds": ["Mo–Cl 2.27 Å, order 1.09"], "charges_e": ["Mo +0.82"], "dipole_D": 0.01, "symmetry_number": 4}, "GeH3": {"spin": "doublet", "dipole_D": 0.02, "symmetry_number": 3}, "MoOCl3": {"spin": "doublet", "charges_e": ["Mo +0.76"], "dipole_D": 0.93, "symmetry_number": 1}, "GeH3Cl": {"spin": "singlet", "reacting_bonds": ["Ge–Cl 2.15 Å, order 1.01"], "charges_e": ["Ge +0.33"], "dipole_D": 2.04, "symmetry_number": 3}}, "reaction_enthalpy_at_298_K_kJ_mol": {"ωB97M-V": -229.3, "PW6B95-D3(BJ)": -209.5, "PBE0-D3(BJ)": -203.6, "r²SCAN-D4": -169.5, "CCSD(T)": -210.9, "range": "59.8 kJ/mol, 29% of their mean size", "signs": "agree"}, "of_which_zero_point_kJ_mol": 6.5, "reaction_entropy_at_298_K_J_mol_K": 30.0, "ωB97M-V_reaction_free_energy_at_1_bar_kJ_mol": {"100 °C": -240.3, "200 °C": -242.8, "300 °C": -245.2, "400 °C": -247.5}, "paths": [{"whole_spin": "doublet", "tries": 72, "path": "The lowest found. A lower one may exist.", "stages": [{"no_barrier": "On the potential the free reactants can fall together into the products' complex with no barrier. ωB97X-D3(BJ) single points at 16 places on that approach, from +7 to -300 kJ/mol over those molecules in their lowest spins, show none over 4 kJ/mol, though one between two of them wouldn't show, and that functional and basis tend to bind more than ωB97M-V does."}], "lowest_complexes_found": [{"what": "the products' complex", "enthalpy_over_the_free_reactants_at_298_K_kJ_mol": {"ωB97M-V": -273.2, "PW6B95-D3(BJ)": -251.3, "PBE0-D3(BJ)": -245.0, "r²SCAN-D4": -207.4, "range": "65.8 kJ/mol, 27% of their mean size", "signs": "agree"}, "entropy_at_298_K_J_mol_K": -135.5, "parting": ["Mo–Cl 2.61 Å, order 0.43"], "forming": ["Ge–Cl 2.21 Å, order 0.79"], "charge_on_the_first_reactants_atoms_e": -0.27, "spin_on_them": 1.0}]}], "rates": {"no_saddle": "The methods enter only by the reaction's free energy, so their agreement says nothing of the rate's error.", "°C": [100, 200, 300, 400], "log10_rate_constant_cm3_per_molecule_and_s": {"hard spheres": [-9.5, -9.5, -9.4, -9.4]}, "ωB97M-V_log10_chance_per_collision": [0.0, 0.0, 0.0, 0.0], "ωB97M-V_limited_at_300_°C_by": "the reactants' meeting, so this is only a ceiling, and the need to line up can make the real rate far lower"}, "run_times": ["search over shapes, conformers and spins, with the learned potential OrbMol-v2, 4 runs (4 to 6 atoms): 11 to 31 s each on 4 vCPUs (AMD EPYC, Intel Xeon).", "ωB97X-D3(BJ) relaxations and vibrations, and single points in four functionals, in PySCF (6 atoms): 326 s on 8 vCPUs (AMD EPYC).", "ωB97X-D3(BJ) relaxations and vibrations, and single points in four functionals, in PySCF, 2 runs (4 to 5 atoms): 32 to 82 s each on 4 vCPUs (AMD EPYC).", "ωB97X-D3(BJ) relaxations and vibrations, and single points in four functionals, in PySCF (5 atoms): 859 s on 16 vCPUs (AMD EPYC).", "search for a reaction's path, with the learned potential OrbMol-v2 (10 atoms): 194 s on 16 vCPUs (AMD EPYC).", "ωB97X-D3(BJ) single points along a path, in PySCF (10 atoms): 2,051 s on 8 vCPUs (AMD EPYC).", "ωB97X-D3(BJ) relaxation of a complex, its vibrations, and single points in four functionals, in PySCF (10 atoms): 1,621 s on 8 vCPUs (AMD EPYC).", "CCSD(T) in a triple-zeta basis, and MP2 in that and a quadruple-zeta one, in PySCF (6 atoms): 504 s on 8 vCPUs (AMD EPYC).", "CCSD(T) in a triple-zeta basis, and MP2 in that and a quadruple-zeta one, in PySCF, 2 runs (4 to 5 atoms): 41 to 65 s each on 4 vCPUs (AMD EPYC).", "CCSD(T) in a triple-zeta basis, and MP2 in that and a quadruple-zeta one, in PySCF (5 atoms): 1,049 s on 16 vCPUs (AMD EPYC)."]}